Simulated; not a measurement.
{"formula": "Ra2TeS", "space_group": "R-3m", "property": "band gap", "method": {"name": "HSE06, without phonons or spin–orbit coupling, but for the values that name the coupling", "program": "dft", "known_error": "In our tests on 150 semiconductors to which it gave 1 to 4 eV, HSE06 missed the measured gap by 0.3 eV on average, and was up to about 1 eV too narrow in ionic ones."}, "notes": ["The change that spin–orbit coupling makes to the gap is from HSE06 made self-consistent with it.", "In our tests on 16 gaps under 4 eV, HSE06 with the coupling was 0.2 eV narrower than measured on average, and it can be 1 eV narrower in an ionic crystal.", "Coordinates of k are in the reciprocal axes of the conventional cell.", "The remaining notes are on the crystal's structure and ground state.", "Nearly all the compounds of Ra from which the hull is built are copies of like elements' compounds, so a missing competing phase is likelier than usual."], "structure": {"cell": {"a": 4.863, "c": 23.978}, "sites": [["Ra", "6c", 0, 0, 0.2424], ["Te", "3a", 0, 0, 0], ["S", "3b", 0, 0, 0.5]], "relaxed_in": "r²SCAN+rVV10", "starting_structure": "a guess, made by putting other elements into another crystal's structure, with its cell estimated from like compounds, by learned potentials and a fit to DFT's volumes"}, "values": {"band_gap_eV": 2.59, "gap_type": "indirect", "valence_top_at": "Γ", "conduction_bottom_at": "zone-boundary point k = (0, 0.5, 1)", "least_direct_gap_eV": 2.82, "least_direct_gap_at": "zone-boundary point k = (0, 0.5, 1)", "band_gap_with_spin_orbit_eV": 2.32, "least_direct_gap_with_spin_orbit_eV": 2.58}, "ground_state": {"method": "r²SCAN+rVV10", "program": "dft", "energy_above_hull_meV_per_atom": 28, "band_gap_eV": 2.13, "band_gap_with_spin_orbit_eV": 1.89, "magnetic_order": "none"}, "run_times": {"this_property": ["HSE06 single point with band energies, 2 runs (4 atoms): 11 s (25 k-points, bands at 1 k-point) and 16 s (64 k-points, bands at 2 k-points) on 16 vCPUs (Intel Xeon).", "HSE06+SOC single point with band energies (4 atoms, 25 k-points, bands at 1 k-point): 56 s on 32 vCPUs (AMD EPYC).", "Together these used 37 vCPU-minutes."]}}